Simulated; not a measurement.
{"film": "amorphous In–W–Zn oxide (In:W:Zn = 3:1:2)", "defect": "an oxygen vacancy", "series": "Oxygen vacancies in amorphous In–W–Zn oxide (In:W:Zn = 3:1:2), from site to site", "method": "Plane-wave PAW DFT in our DFT code, at the one k-point (¼, ¼, ¼) and at the film's own fixed lattice. r²SCAN found the structures, with the middle of a smooth cutoff at 330 eV in the searches and then at 540 eV. HSE06, DD-PBE0 and HISS are single points at those structures, at 510 eV. DD-PBE0 has 1/ε∞ = 0.254 of exact exchange, by the film's calculated ε∞, and HISS is a double range-separated hybrid. An even number of electrons was relaxed without spin, and then tested for a lower magnetic state in r²SCAN, but in the hybrids' single points only at saddles with a narrow gap, and where W has about a fifth or more of r²SCAN's highest filled level. \"HSE06, relaxed\" is no single point, but has each structure converged again in HSE06. At each charge DFT relaxed starting structures about the site, and for a full shell that stayed there a learned potential proposed more. The lowest form at the site was taken, which needn't be the lowest in the cell. Where hops were searched, it then settled, step by step, into any lower minimum that it reaches with its electrons kept, either over less than 0.2 eV or, if that minimum is no hop away, by a way no higher than its lowest hop. Values are for the settled form unless they say otherwise. No search was made for single electrons on one or two W ions, which r²SCAN may not hold. A vacancy lies at that O site of the perfect film which is left over when all O are matched to those by the least movement, so it can move while trapped electrons stay on some of the same metals. An ionised one often settles at another site, and its main level then includes that move. Annealing, which wasn't done, would let an ionised one find lower sites and the glass close up further about it, and so raise its levels. Where no other start held two electrons, some moved metals or an O by 1 to 3 Å to make room for them, and how fast such a form arises is unknown. A hop moves an O or H by over 1.5 Å to another site, or changes what an H is bonded to. It keeps any trapped electrons at every minimum and saddle on its way, and in r²SCAN has a barrier back of at least 0.15 eV. Its barrier is r²SCAN's highest saddle over the start, with no zero-point energy or correction for images. Where it has several, those within 0.1 eV of that one were tested too, and some lower ones, as where its prefactor is large. Its rate adds the waiting time over any of them that lengthens the wait by a quarter or more in some method. An untested one may still be the slowest. A rate is along that one way, and counts no time in any minimum but the start. A hop's end may fall further. A single hop may be undone, so these aren't the activation energies of diffusion. Climbing-image nudged elastic bands (NEBs) ran towards the likeliest neighbouring minima. A saddle was sought at each hump, and any that converged was relaxed down both sides, until saddles, or NEBs with no hump, joined the two ends, or a few rounds had run. The lowest hops found are given, with each sort of end in turn. Rates are from harmonic transition-state theory with quantum modes and no thermal expansion, times Skodje and Truhlar's tunnelling factor for a parabolic barrier. A prefactor is one saddle's rate divided by exp(−barrier/kT), so it includes the zero-point energy, which the barrier leaves out. Every method's rate has r²SCAN's prefactor, in which any other mode within 15 cm⁻¹ of zero counts as 15. The modes are the whole cell's, at the lower cutoff. Structures and charges are r²SCAN's. A metal counts as bonded to O and to H within 2.65 and 2.45 Å for In, 2.55 and 2.25 Å for W and 2.5 and 2.25 Å for Zn. A bond to O is broken or made if it passes that by 0.15 Å on both sides. Coordinates are in Å from the O, the vacant site, the H or the middle of two H.", "film's_making": "The film is modelled by 6 cubic and periodic cells of 155 atoms, with no surface and no hydrogen of their own. They're fully oxidised (In at +3, W at +6, Zn at +2), so no cation dopes them, and they have no carriers. A learned potential cooled each from a melt, at 30 K/ps from 1,900 to 700 K, at no pressure. Its cations began mixed at random, and cells so small can't show whether they would separate. r²SCAN relaxed the cells to zero pressure, though a cube keeps a shear stress, mostly of 1 to 2 GPa, and aged them: it put a vacancy (neutral, and +2) or a proton at each O, or a hydride beside each metal atom, relaxed, undid that and relaxed again, and kept forms that were over 0.04 eV lower with no O–O or metal–metal bond. A wider search can still find lower ones. A sputtered or ALD film isn't made so, and its structure may differ.", "known_errors": "A random sample of defects was repeated, across some tens of amorphous oxides of In or Sn with various other cations. At the same structures, 55 r²SCAN barriers differed in VASP by 0.04 eV (root mean square; 5% of their mean). Against the RPA at the same structures, 227 barriers differed by 14% of their mean in r²SCAN, 8% in HSE06, 7% in DD-PBE0 and 18% in HISS (root mean squares). On average r²SCAN's were 7% lower, and HISS's 7% higher. The following tests are of the same methods in amorphous In–Ga–Zn oxides, and not in this film. At 34 sites r²SCAN's search was repeated with twice the effort and another seed. Of their 50 lowest barriers, 37 stayed within 0.05 eV. The rest moved by a median of 24%, and three several-fold, mostly as the defect began in another form. At the full cutoff and with opposite finite differences, 12 hops' r²SCAN prefactors moved by 0.08 of a decade (root mean square; 20%), but the harmonic approximation itself wasn't tested. Converged again in cells eight times as large, in r²SCAN at the lower cutoff, 61 barriers moved by 0.10 eV (root mean square; 12% of their mean), and most where the defect rearranges the film widely. Nine more had saddles whose filled level lay over r²SCAN's conduction edge or within 0.3 eV of it, and at least four of those ionised. Even with their electrons kept at the defect, the nine fell by 25% on average (17% in HSE06 at those structures), and two by over 75%. ", "lab_check": "Nothing that this method gives for defects in this film has been checked against measurements. Against six measured amorphous oxides with Sn or Mg, HSE06's gaps were on average 31% too narrow, and HISS's and DD-PBE0's 12 and 15% off (root mean squares). What follows is of the same method in oxides of In, Ga and Zn alone. We found no measured barrier or rate that is known to be this defect's, so these values are unchecked. Models of films' anneals and transistors' drift that were built on like calculations have missed their tests against measurements.", "cell": {"atoms": "In30 W10 Zn20 O95", "side_Å": 12.61, "film's_density_g/cm³": 6.67}, "site": "cell 3, site 93 (In2Zn), an O that was chosen at random, apart from its cell's others", "charges": [{"charge": "+2", "start": {"vacant_O_site_in_the_perfect_film": {"its_metals_(and_how_many_O_each_has)": "Zn at 1.95 Å (5 O), In at 2.02 Å (4 O), In at 2.10 Å (5 O)", "Bader_charge_e": -1.26, "electron's_potential_energy_over_the_mean_at_O_eV": 0.61}}, "search": "14 relaxations at neighbouring places, 49 NEBs and 45 saddles", "hops": [{"hop": "the vacancy moves", "saddles_on_the_way": 4, "film's_change": {"furthest_move": "O by 1.89 Å", "move_over_0.5_Å": "14 O, 3 Zn, 3 In and 1 W", "bonds_broken": "8 In–O and 3 Zn–O", "bonds_made": "6 In–O and 7 Zn–O"}, "saddle": {"its_unstable_mode_moves_most": "O", "moving_O's_metals": "In at 2.00 Å (4 O), In at 2.14 Å (6 O)", "atoms_within_3.5_Å_of_the_moving_O_xyz": "O 0.00 0.00 0.00; In -1.20 0.15 1.60; In 0.35 2.05 -0.48; Zn 2.40 -0.74 1.48; O -1.81 2.31 -0.34; In -1.67 -1.80 -1.68; O 0.22 -2.62 -1.65; O 0.67 2.85 1.45; O 2.41 1.99 -1.00; O 2.41 -2.26 0.14; O 0.27 1.84 -2.93", "imaginary_wavenumber_cm⁻¹": 107}, "end": {"metals_about_the_emptied_site": "In3"}, "end_over_the_start_eV": {"r²SCAN": 0.29, "HSE06": 0.32, "DD-PBE0": 0.33, "HISS": 0.44, "HSE06, relaxed": 0.28}, "barrier_eV": {"r²SCAN": 0.7, "HSE06": 0.74, "DD-PBE0": 0.75, "HISS": 0.91, "HSE06, relaxed": 0.72}, "barrier's_range_across_methods": {"eV": 0.22, "percent_of_their_mean": 28}, "zero-point_change_eV": -0.06, "other_saddles_that_slow_it": [{"over_r²SCAN's_highest_eV": {"r²SCAN": -0.01, "HSE06": 0.03, "DD-PBE0": 0.02, "HISS": -0.05}, "imaginary_wavenumber_cm⁻¹": 109, "zero-point_change_eV": -0.05, "prefactor_THz": {"100 °C": 120.0, "250 °C": 100.0, "400 °C": 94.0}}], "rates": {"100 °C": {"prefactor_THz": 20.0, "log10_of_the_rate_per_second": {"r²SCAN": 3.8, "HSE06": 3.2, "DD-PBE0": 3.0, "HISS": 1.0, "HSE06, relaxed": 3.5}, "range_in_decades": 2.9}, "250 °C": {"prefactor_THz": 16.0, "log10_of_the_rate_per_second": {"r²SCAN": 6.4, "HSE06": 6.0, "DD-PBE0": 5.8, "HISS": 4.4, "HSE06, relaxed": 6.2}, "range_in_decades": 2.0}, "400 °C": {"prefactor_THz": 14.0, "log10_of_the_rate_per_second": {"r²SCAN": 7.9, "HSE06": 7.5, "DD-PBE0": 7.4, "HISS": 6.3, "HSE06, relaxed": 7.7}, "range_in_decades": 1.6}}, "notes": ["Its rates count the other saddle given too, while the barrier and the prefactor beside them are those of r²SCAN's highest alone. A height over it is from single points at both saddles, as the search left them, with spin tested only at a narrow gap. Relaxed HSE06 takes HSE06's."]}, {"hop": "the vacancy moves", "saddles_on_the_way": 3, "film's_change": {"furthest_move": "O by 2.83 Å", "move_over_0.5_Å": "9 O, 6 Zn and 6 In", "bonds_broken": "7 In–O and 4 Zn–O", "bonds_made": "1 In–O and 7 Zn–O"}, "saddle": {"its_unstable_mode_moves_most": "O", "moving_O's_metals": "Zn at 2.01 Å (4 O), Zn at 2.04 Å (4 O), In at 2.05 Å (4 O)", "atoms_within_3.5_Å_of_the_moving_O_xyz": "O 0.00 0.00 0.00; Zn 1.68 0.96 0.55; Zn -1.82 0.59 0.72; In -0.93 -1.52 -1.01; O 1.23 2.31 -0.90; In 0.54 1.25 -2.54; O -1.27 -2.66 0.72; O -2.89 -0.78 -0.54; O -2.11 2.37 0.08; O -1.52 1.25 -2.63; O 3.28 -0.24 0.36; O -2.47 -0.51 2.21; O 1.69 1.79 2.39", "imaginary_wavenumber_cm⁻¹": 66}, "end": {"metals_about_the_emptied_site": "In2Zn"}, "end_over_the_start_eV": {"r²SCAN": 0.16, "HSE06": 0.05, "DD-PBE0": 0.05, "HISS": -0.06, "HSE06, relaxed": 0.0}, "barrier_eV": {"r²SCAN": 1.08, "HSE06": 1.0, "DD-PBE0": 1.0, "HISS": 0.96, "HSE06, relaxed": 0.98}, "barrier's_range_across_methods": {"eV": 0.12, "percent_of_their_mean": 12}, "zero-point_change_eV": 0.03, "rates": {"100 °C": {"prefactor_THz": 1.2, "log10_of_the_rate_per_second": {"r²SCAN": -2.6, "HSE06": -1.4, "DD-PBE0": -1.4, "HISS": -0.9, "HSE06, relaxed": -1.1}, "range_in_decades": 1.7}, "250 °C": {"prefactor_THz": 1.4, "log10_of_the_rate_per_second": {"r²SCAN": 1.7, "HSE06": 2.5, "DD-PBE0": 2.5, "HISS": 2.9, "HSE06, relaxed": 2.7}, "range_in_decades": 1.2}, "400 °C": {"prefactor_THz": 1.5, "log10_of_the_rate_per_second": {"r²SCAN": 4.0, "HSE06": 4.7, "DD-PBE0": 4.7, "HISS": 5.0, "HSE06, relaxed": 4.8}, "range_in_decades": 0.9}}}, {"hop": "the vacancy moves", "saddles_on_the_way": 6, "at_the_highest": "a rearrangement on the way", "film's_change": {"furthest_move": "O by 1.74 Å", "move_over_0.5_Å": "26 O, 7 In, 6 Zn and 1 W", "bonds_broken": "13 In–O and 8 Zn–O", "bonds_made": "10 In–O and 10 Zn–O"}, "saddle": {"its_unstable_mode_moves_most": "O", "moving_O's_metals": "Zn at 1.91 Å (4 O), In at 2.02 Å (5 O), In at 2.09 Å (5 O)", "atoms_within_3.5_Å_of_the_moving_O_xyz": "O 0.00 0.00 0.00; Zn 1.05 1.17 1.09; In 0.37 0.04 -1.99; In -1.49 -1.17 0.88; O 0.87 -0.25 2.46; O -2.73 -0.13 -0.57; O 1.55 1.85 -1.71; O -0.32 -2.94 0.60; O -1.00 1.60 -2.37; O -0.76 3.13 -0.28; In -2.54 1.91 -0.65; O -0.71 -1.57 -2.94; O 0.08 2.37 2.51; In -0.47 -3.11 -1.47; O -1.87 -0.63 2.88", "imaginary_wavenumber_cm⁻¹": 31}, "end": {"metals_about_the_emptied_site": "In3Zn"}, "end_over_the_start_eV": {"r²SCAN": -0.43, "HSE06": -0.53, "DD-PBE0": -0.53, "HISS": -0.62, "HSE06, relaxed": -0.57}, "barrier_eV": {"r²SCAN": 1.11, "HSE06": 1.03, "DD-PBE0": 1.03, "HISS": 0.93}, "barrier's_range_across_methods": {"eV": 0.19, "percent_of_their_mean": 18}, "zero-point_change_eV": 0.07, "other_saddles_that_slow_it": [{"over_r²SCAN's_highest_eV": {"r²SCAN": -0.01, "HSE06": 0.05, "DD-PBE0": 0.05, "HISS": 0.12}, "imaginary_wavenumber_cm⁻¹": 33, "zero-point_change_eV": 0.03, "prefactor_THz": {"100 °C": 1.4, "250 °C": 1.6, "400 °C": 1.8}}, {"over_r²SCAN's_highest_eV": {"r²SCAN": -0.22, "HSE06": -0.11, "DD-PBE0": -0.11, "HISS": 0.02}, "imaginary_wavenumber_cm⁻¹": 67, "zero-point_change_eV": 0.02, "prefactor_THz": {"100 °C": 1.6, "250 °C": 1.7, "400 °C": 1.8}}], "rates": {"100 °C": {"prefactor_THz": 0.23, "log10_of_the_rate_per_second": {"r²SCAN": -3.8, "HSE06": -2.7, "DD-PBE0": -2.8, "HISS": -2.0}, "range_in_decades": 1.7}, "250 °C": {"prefactor_THz": 0.31, "log10_of_the_rate_per_second": {"r²SCAN": 0.7, "HSE06": 1.4, "DD-PBE0": 1.4, "HISS": 2.0}, "range_in_decades": 1.3}, "400 °C": {"prefactor_THz": 0.36, "log10_of_the_rate_per_second": {"r²SCAN": 3.1, "HSE06": 3.7, "DD-PBE0": 3.6, "HISS": 4.2}, "range_in_decades": 1.0}}, "notes": ["At the saddle, a run in relaxed HSE06 failed.", "Its rates count the other saddles given too, while the barrier and the prefactor beside them are those of r²SCAN's highest alone. A height over it is from single points at both saddles, as the search left them, with spin tested only at a narrow gap."]}]}, {"charge": "0", "start": {"vacant_O_site_in_the_perfect_film": {"its_metals_(and_how_many_O_each_has)": "Zn at 1.95 Å (5 O), In at 2.02 Å (4 O), In at 2.10 Å (5 O)", "Bader_charge_e": -1.26, "electron's_potential_energy_over_the_mean_at_O_eV": 0.61}, "trapped_electrons": {"of_the_highest_filled_level": "In with 3 O has 24% (and gains 0.73 e), In with 4 O has 13% (and gains 0.40 e)", "closest_of_those_metals": "In–In at 2.79 Å, against 3.21 in the perfect film"}}, "search": "15 relaxations at neighbouring places, 17 NEBs and 18 saddles", "hops": [{"hop": "the vacancy moves", "saddles_on_the_way": 1, "film's_change": {"furthest_move": "O by 2.36 Å", "move_over_0.5_Å": "1 O, 1 Zn and 1 In", "bonds_broken": "1 In–O and 1 Zn–O", "bonds_made": "1 In–O and 3 Zn–O"}, "saddle": {"its_unstable_mode_moves_most": "O", "moving_O's_metals": "Zn at 1.98 Å (3 O), In at 2.20 Å (5 O), In at 2.27 Å (4 O), In at 2.39 Å (5 O)", "atoms_within_3.5_Å_of_the_moving_O_xyz": "O 0.00 0.00 0.00; Zn 1.35 -0.24 1.43; In 0.04 0.47 -2.14; In -1.33 -1.80 -0.37; In -0.85 2.22 0.25; O -2.06 0.34 -2.00; O -1.40 -0.80 2.44; O -2.91 1.46 0.61; O 1.93 -0.11 -2.70; O 1.15 0.77 3.08; O 2.87 -1.40 1.15", "imaginary_wavenumber_cm⁻¹": 210}, "end": {"trapped_electrons": {"of_the_highest_filled_level": "In with 4 O has 20% (and gains 0.68 e), In with 4 O has 15% (and gains 0.47 e)", "closest_of_those_metals": "In–In at 2.75 Å, against 3.40 in the perfect film"}, "metals_about_the_emptied_site": "In2Zn"}, "end_over_the_start_eV": {"r²SCAN": -0.26, "HSE06": -0.2, "DD-PBE0": -0.2, "HISS": -0.02, "HSE06, relaxed": -0.18}, "barrier_eV": {"r²SCAN": 1.22, "HSE06": 1.49, "DD-PBE0": 1.55, "HISS": 2.03, "HSE06, relaxed": 1.49}, "barrier's_range_across_methods": {"eV": 0.81, "percent_of_their_mean": 52}, "zero-point_change_eV": -0.09, "rates": {"100 °C": {"prefactor_THz": 230.0, "log10_of_the_rate_per_second": {"HSE06": -5.7, "DD-PBE0": -6.6, "HISS": -13.0, "HSE06, relaxed": -5.8}, "range_in_decades": 7.3}, "250 °C": {"prefactor_THz": 160.0, "log10_of_the_rate_per_second": {"HSE06": -0.1, "DD-PBE0": -0.8, "HISS": -5.3, "HSE06, relaxed": -0.2}, "range_in_decades": 5.2}, "400 °C": {"prefactor_THz": 140.0, "log10_of_the_rate_per_second": {"HSE06": 3.0, "DD-PBE0": 2.5, "HISS": -1.0, "HSE06, relaxed": 3.0}, "range_in_decades": 4.0}}, "notes": ["At the saddle, in r²SCAN, the highest filled level lies over the conduction edge or within 0.3 eV of it, so in a larger cell the band may take its electrons."]}], "notes": ["The search went on past any minimum in which its electrons stayed on the same two metals, or in the same lone pair of a Sn, Sb or Ge, and counted that as its own site."]}], "note_on_the_runs": "A run of rough relaxations has up to four, with the time of all and the steps of the longest.", "run_times": ["rough r²SCAN relaxations of a search, in our DFT code, 8 runs (154 atoms): 306 to 1,097 s each on 4 vCPUs (AMD EPYC, Intel Xeon).", "rough r²SCAN bands, with their saddles and descents, in our DFT code, 66 runs (154 atoms): 249 to 4,109 s each on 4 vCPUs (AMD EPYC, Intel Xeon).", "r²SCAN saddle search and single point, in our DFT code, 5 runs (154 atoms): 266 to 763 s each on 8 vCPUs (AMD EPYC, Intel Xeon).", "single points in HSE06, DD-PBE0, HISS, with the search for lower states, in our DFT code, 2 runs (154 atoms): 45 to 51 s each on one H100.", "HSE06 saddle search and single point, in our DFT code (154 atoms): 41 s on one H100.", "r²SCAN relaxation and single point, in our DFT code, 4 runs (154 atoms): 181 to 280 s each on 8 vCPUs (AMD EPYC, Intel Xeon).", "HSE06 relaxation and single point, in our DFT code (154 atoms): 36 s on one H100.", "the whole cell's rough r²SCAN force constants, by finite differences, in our DFT code, 5 runs (154 atoms): 2,741 to 3,463 s each on 16 vCPUs (AMD EPYC).", "the whole cell's rough r²SCAN force constants, by finite differences, in our DFT code, 8 runs (154 atoms): 153 to 201 s each on one H100.", "single points in HSE06, DD-PBE0, HISS, with the search for lower states, in our DFT code, 5 runs (154 atoms): 686 to 2,053 s each on 16 vCPUs (AMD EPYC, Intel Xeon).", "HSE06 saddle search and single point, in our DFT code, 2 runs (154 atoms): 1,011 to 2,528 s each on 16 vCPUs (AMD EPYC, Intel Xeon).", "HSE06 relaxation and single point, in our DFT code, 3 runs (154 atoms): 508 to 565 s each on 16 vCPUs (AMD EPYC).", "single points in HSE06, DD-PBE0, HISS, with the search for lower states, in our DFT code (154 atoms): 2,543 s on 32 vCPUs (AMD EPYC).", "single points in r²SCAN, HSE06, DD-PBE0, HISS, with the search for lower states, in our DFT code, 10 runs (154 atoms): 44 to 97 s each on one H100."]}